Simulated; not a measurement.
{"formula": "La5O4F7", "space_group": "C2", "property": "phonon spectrum", "method": {"name": "harmonic phonons by finite displacements in r²SCAN", "program": "Our DFT code for the forces and phonopy 4.13 for the interpolation, with our own scripts for the force constants and sums", "known_error": "In our tests of r²SCAN, 11 of 136 crystals with a measured structure had an imaginary mode, and in 7 crystals whose lowest mode was at 20i to 73i cm⁻¹, VASP's lay within 9 cm⁻¹ of it."}, "notes": ["The force constants are from frozen waves at 6 distinct wavevectors, on a superlattice that is at least 11 Å across.", "The LO–TO splitting is from Born charges and ε∞ found by perturbation theory in our DFT code with r²SCAN.", "The optical frequencies at Γ are without the shift of the longitudinal modes.", "The zone's boundary is listed only where a wave doubles the cell.", "The dispersion's lines are in the reciprocal axes of the conventional cell, and run from Γ up to the wave that doubles the primitive cell. A point with * is interpolated, which is least sure for the lowest branches, and can make a real mode imaginary. At ζ = 0 the longitudinal modes have their shift for that direction. Only the lowest and the highest modes are listed, and … stands for the rest.", "A negative frequency is an imaginary one.", "Wavevectors q are in the reciprocal axes of the conventional cell.", "The remaining notes are on the crystal's structure and ground state.", "The gap in r²SCAN is typically 20 to 30% too narrow, by our tests."], "caution": "Some of these results are doubtful; see the notes after them.", "values": {"has_imaginary_modes": true, "most_imaginary_frequency_cm-1": -42, "most_imaginary_at": "q = (0, 0, 1/2)", "highest_frequency_cm-1": 532, "optical_frequencies_at_gamma_cm-1": [19, 55, 57, 62, 65, 83, 89, 99, 104, 108, 112, 113, 118, 118, 119, 120, 122, 125, 130, 135, 136, 138, 140, 141, 147, 158, 160, 160, 168, 169, 175, 184, 185, 193, 193, 194, 199, 200, 203, 205, 211, 217, 217, 220, 222, 224, 234, 237, 238, 245, 250, 256, 258, 261, 262, 264, 268, 269, 273, 274, 275, 276, 278, 280, 283, 285, 294, 302, 308, 322, 326, 330, 334, 338, 346, 347, 353, 356, 359, 364, 379, 380, 395, 410, 462, 469, 479, 486, 507, 507, 525, 530, 530], "highest_longitudinal_frequency_at_gamma_cm-1": 532, "frequencies_at_zone_boundary_cm-1": {"q = (0, 0, 1/2)": [-42, 49, 61, 71, 77, 80, 89, 89, 93, 95, 97, 101, 101, 108, 116, 117, 121, 122, 129, 132, 134, 139, 140, 141, 144, 149, 151, 155, 156, 160, 163, 165, 166, 179, 179, 182, 186, 188, 191, 196, 196, 201, 216, 218, 221, 229, 230, 239, 240, 243, 244, 251, 257, 258, 261, 263, 263, 264, 268, 268, 272, 273, 276, 281, 282, 286, 289, 293, 298, 301, 304, 312, 314, 315, 322, 331, 331, 342, 347, 348, 351, 355, 376, 387, 396, 417, 423, 452, 463, 482, 494, 505, 513, 519, 526, 527], "q = (1, 0, 1/2)": [-41, 60, 61, 71, 71, 74, 88, 90, 94, 95, 96, 98, 107, 109, 114, 116, 119, 124, 126, 132, 137, 139, 139, 143, 146, 146, 148, 151, 158, 163, 165, 166, 172, 175, 176, 179, 184, 189, 194, 194, 198, 203, 213, 221, 224, 228, 228, 233, 241, 242, 244, 249, 254, 257, 261, 261, 263, 268, 269, 270, 271, 272, 282, 285, 287, 289, 290, 293, 298, 304, 306, 306, 310, 314, 315, 317, 341, 342, 348, 349, 356, 363, 369, 383, 395, 418, 424, 458, 465, 474, 496, 510, 513, 519, 522, 526], "q = (1, 0, 0)": [25, 30, 32, 34, 40, 59, 71, 79, 82, 88, 89, 93, 100, 105, 111, 116, 118, 119, 120, 122, 124, 134, 134, 135, 137, 139, 151, 153, 156, 162, 170, 172, 175, 180, 184, 185, 190, 192, 194, 194, 199, 203, 204, 212, 215, 218, 220, 223, 223, 236, 238, 243, 245, 251, 253, 257, 260, 261, 265, 266, 271, 274, 276, 276, 278, 278, 289, 293, 297, 297, 308, 312, 322, 325, 333, 337, 344, 353, 353, 360, 361, 368, 375, 376, 395, 411, 460, 469, 479, 485, 494, 506, 525, 527, 530, 531], "q = (1/2, 1/2, 0)": [53, 55, 68, 70, 77, 79, 80, 86, 87, 89, 89, 99, 100, 102, 111, 113, 119, 122, 125, 128, 133, 140, 146, 149, 150, 157, 160, 162, 163, 165, 171, 173, 176, 179, 181, 185, 186, 188, 190, 193, 203, 203, 204, 206, 213, 216, 217, 221, 228, 232, 234, 238, 242, 245, 251, 253, 257, 261, 264, 269, 271, 278, 281, 284, 293, 298, 305, 306, 317, 319, 326, 327, 334, 344, 346, 349, 357, 358, 359, 360, 363, 367, 370, 375, 381, 387, 454, 455, 476, 480, 487, 488, 498, 502, 516, 522], "q = (1/2, 1/2, 1/2)": [57, 58, 64, 65, 84, 85, 88, 89, 92, 93, 96, 96, 99, 100, 101, 104, 105, 106, 106, 108, 116, 118, 137, 141, 150, 154, 154, 158, 163, 166, 170, 175, 181, 185, 188, 192, 196, 198, 201, 207, 207, 213, 216, 219, 221, 227, 234, 236, 240, 244, 249, 252, 253, 256, 259, 262, 266, 274, 275, 278, 280, 283, 284, 291, 296, 298, 303, 305, 321, 322, 326, 328, 331, 337, 341, 345, 351, 355, 356, 359, 362, 364, 367, 370, 381, 388, 446, 448, 468, 471, 483, 486, 490, 493, 495, 505]}, "dispersion_cm-1": {"(ζ, 0, 0)": {"ζ = 0": [0, 0, 0, 43, 55, 57, 62, 65, 83, 89, 99, 104, 108, 112, 113, 118, 118, "…", 507, 525, 527, 530, 531], "ζ = 1/2*": [14, 17, 30, 42, 44, 50, 69, 75, 82, 89, 98, 100, 101, 107, 111, "…", 507, 525, 527, 530, 531], "ζ = 1": [25, 30, 32, 34, 40, 59, 71, 79, 82, 88, 89, 93, 100, 105, 111, "…", 506, 525, 527, 530, 531]}, "(0, ζ, 0)": {"ζ = 0": [0, 0, 0, 19, 55, 57, 62, 65, 86, 89, 99, 103, 108, 113, 114, 118, 118, "…", 507, 515, 525, 530, 532], "ζ = 1/2*": [52, 56, 67, 71, 76, 79, 81, 84, 87, 87, 94, 96, 101, 104, 109, "…", 488, 498, 502, 516, 522], "ζ = 1": [25, 30, 32, 34, 40, 59, 71, 79, 82, 88, 89, 93, 100, 105, 111, "…", 506, 525, 527, 530, 531]}, "(0, 0, ζ)": {"ζ = 0": [0, 0, 0, 20, 55, 58, 62, 65, 83, 90, 99, 103, 108, 112, 113, 118, 118, "…", 507, 525, 528, 530, 531], "ζ = 1/4*": [-29, 32, 39, 65, 71, 72, 75, 79, 88, 92, 95, 103, 107, 108, 114, "…", 508, 511, 524, 527, 528], "ζ = 1/2": [-42, 49, 61, 71, 77, 80, 89, 89, 93, 95, 97, 101, 101, 109, 116, "…", 505, 513, 519, 526, 527]}}, "density_of_states": {"bin_width_cm-1": 40, "percent_of_modes": [1, 5, 13, 11, 12, 11, 13, 9, 10, 5, 1, 4, 5, 1], "percent_imaginary": 0.3}, "mean_frequency_cm-1": null, "zero_point_energy_meV_per_atom": null, "vibrational_entropy_J_per_K_mol_atoms": null, "isochoric_heat_capacity_J_per_K_mol_atoms": null}, "structure": {"cell": {"a": 29.314, "b": 5.771, "c": 5.823, "beta": 90.34}, "sites": [["La", "4c", 0.0492, 0, 0.2178], ["La", "4c", 0.0492, 0.4954, 0.7854], ["La", "4c", 0.1465, 0.9961, 0.7765], ["La", "4c", 0.1475, 0.5225, 0.2218], ["La", "4c", 0.2494, 0.4637, 0.7749], ["O", "2a", 0, 0.2442, 0], ["O", "2a", 0, 0.7443, 0], ["O", "4c", 0.099, 0.7558, -0.0001], ["O", "4c", 0.1011, 0.2565, 0.0061], ["O", "4c", 0.2002, 0.7344, 0.9667], ["F", "2b", 0, 0.2538, 0.5], ["F", "2b", 0, 0.7538, 0.5], ["F", "4c", 0.0932, 0.2311, 0.5055], ["F", "4c", 0.0954, 0.7327, 0.5041], ["F", "4c", 0.1759, 0.3774, 0.5998], ["F", "4c", 0.1748, 0.9034, 0.3953], ["F", "4c", 0.1988, 0.2353, 0.0352], ["F", "4c", 0.2491, 0.5602, 0.3669]], "relaxed_in": "r²SCAN", "starting_structure": "a guess, made by putting other elements into another crystal's structure, and relaxing or resizing it with learned potentials"}, "ground_state": {"method": "r²SCAN", "program": "our DFT code", "energy_above_hull_meV_per_atom": 15, "magnetic_order": "none"}, "notes_on_the_results": {"notes": ["There are imaginary modes at 2 of the 6 wavevectors that were calculated. The lowest calculated mode is 42i cm⁻¹ at q = (0, 0, 1/2). It has 88% of its kinetic energy on F and 11% on La. F moves furthest. So the crystal would distort at 0 K, unless zero-point motion prevents it. Heat can make such a structure stable, which harmonic phonons can't show.", "The sums over the modes don't count as values, since they need every mode to be real. With every imaginary mode, which is 0.3% of all, taken as a real one of the same size, the sums over the zone give a mean frequency of 243 cm⁻¹, a zero-point energy of 45.1 meV per atom, and at 298 K an entropy of 26.5 and a heat capacity of 21.9 J/(K·mol of atoms)."]}, "run_times": {"this_property": ["Our DFT code, r²SCAN single point, 440 runs: from 9 s (32 atoms, 48 k-points) to 2.3 min (64 atoms, 24 k-points) on 16 vCPUs, summing to 6.5 h.", "Our DFT code, r²SCAN DFPT permittivity and Born charges with their ground state (32 atoms, 25 k-points, further k-points of its own for the field's response): 65 s on 16 vCPUs (Intel Xeon).", "phonopy, phonon spectrum and thermal properties from given force constants (32 atoms): 42 s on 4 vCPUs (Intel Xeon).", "phonopy, phonon density of states from given force constants (32 atoms): 12 s on 4 vCPUs (Intel Xeon).", "phonopy, phonon dispersion from given force constants (32 atoms): 2 s on 4 vCPUs (Intel Xeon).", "Together these used 105 vCPU-hours."]}}